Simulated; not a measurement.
{"material": "P-3m1 GeSb₄Te₇(0001) on I4₁/a CaWO₄(001)", "family": "junctions of semiconductors and insulators", "design": {"substrate": "CaWO4", "film": "GeSb4Te7", "fit": 1}, "method": "Our DFT code. r²SCAN+rVV10 with PAW at 480 eV and a dipole correction, on two stoichiometric slabs that meet at one interface, in vacuum. A metal's slab is about 12 Å thick, and another's about 18 to 22 Å, or less in the densest crystals. The learned potential PET-MAD, with D3, thins the strained film, relaxes each slab's far face, and searches the placings of a few stored endings. It moves a magnetic metal, and some other magnets, only as a whole, and those thin as a usual metal does. For up to three pairs of endings, DFT then relaxes up to 6 Å on each side of the interface, with the rest of the film rigid, and the same atoms of each slab alone. The values are those of the pair with the highest work of separation less the cost of its two cuts, which is the potential's less what the bare slabs gain in DFT. Band edges are the unstrained bulk crystals' in HSE06, plus spin–orbit shifts from r²SCAN in VASP where an element is as heavy as Cu (in a magnet, only with Se, Br, Te or I). They are lined up by the atoms' potentials in each slab's middle, and followed to the interface along any field there. Where a metal's carriers enter r²SCAN's own bands, they are read just behind the relaxed atoms. The crystals were relaxed once beforehand in VASP's r²SCAN+rVV10, and PET-MAD ranked their faces.", "check_against_measurements": {"summary": "The valence offsets were compared with published measurements on 103 pairs, whatever face was measured, and the conduction offsets on 40, many of them derived from measured gaps. They were 0.91 and 0.93 eV off (root mean square). Half of the valence offsets were within 0.38 eV, but 19 missed by over 1 eV, and the worst by 3.9 eV. Sorted afterwards, those with a face that is said to be made neutral by a partly filled plane, or with a warning of a field, did no better than predicting no change, and those with a gap of over 6 eV were about 1.2 eV off. The work and the dipole are unchecked. About a fifth of the library was added after this comparison: most of its magnets, ordered alloys and semimetals, every crystal of over 24 atoms, and those with Pr, Nd or a noble gas.", "properties": {"valence offset": {"bar": "missed, with a mean error in a change of 0.92 eV, against a bar of 0.35 and 1.76 for predicting no change", "least_change_taken_as_resolved": "0.95 eV"}, "conduction offset": {"bar": "missed, with a mean error in a change of 0.70 eV, against a bar of 0.35 and 1.42 for predicting no change", "least_change_taken_as_resolved": "0.95 eV"}}}, "known_limit": "Our DFT code often warns that a k-mesh, which is shifted off Γ, lacks the crystal's symmetry. For 107 bulk crystals with that warning, the HSE06 gaps were within 0.1 eV of VASP's. Its effect on the slabs is untested.", "no_result": "The band edges of bulk GeSb₄Te₇ couldn't be calculated, so no DFT was run on the interface. The electrons did not reach self-consistency.", "run_times": ["r²SCAN+rVV10 potentials and edges of a bulk crystal in our DFT code, 2 runs (12 atoms): 8 to 17 s each on 16 vCPUs (AMD EPYC, Intel Xeon).", "HSE06 band edges of a bulk crystal in our DFT code, 2 runs (12 atoms): 14 to 36 s each on 16 vCPUs (AMD EPYC).", "structure search with the learned potential PET-MAD and D3 (186 atoms): 383 s on 16 vCPUs (Intel Xeon)."]}